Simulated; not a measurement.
{"formula": "LaAuSi2", "space_group": "Cmcm", "property": "orbital make-up of the electronic states", "method": {"name": "r²SCAN, with Löwdin's projections of the states", "program": "our DFT code", "known_error": "In our tests on 61 crystals, our DFT code and VASP agreed within 0.05 eV on a centre and 1 point on a share nine times in ten, but another choice of orbitals often changes a share by 10 to 60% of itself, and typically moves a centre by 0.1 eV, or by 0.3 for an early metal's d and 0.7 for a metal's p."}, "notes": ["Our DFT code projects the states on free atoms' orbitals, made orthogonal by Löwdin's method, and our own script averages over energy, so counts and shares are approximate.", "A shell's centre is the mean energy of the middle 80% of its filled states, over all its element's atoms, and its marks are the means around their 10% and 90% points. Its count includes its share of the bonds, so a formally empty shell has one too.", "Energies are from the Fermi level, and states are counted down to −12 eV, or −17 for La 5d and Si 3p. A shell may have gaps between its marks, so its centre is a mean and needn't be a level. Weight in a distant band can pull a mark far out, and the centre too.", "Densities of states are of both spins, and are converged to about 5%, except beside narrow peaks and in dips. Those at the Fermi level are averaged over about 0.1 eV, so beside a steep edge they take in its tail.", "The rest of the states lies in shells that aren't named, such as most elements' outer s, or in no orbital, as between the atoms. Most metals' empty p shells aren't projected on, so their neighbours' counts and shares take in part of that weight.", "The d shell of La is wide enough to take in part of the neighbours' states, so its weight in the filled states and at the Fermi level can be too high.", "The f shell of La is empty in the free atom, so its count is mixed in from other states, and its weight in the filled states and at the Fermi level depends much on the projection.", "These states are calculated without spin–orbit coupling, which would split Au 5d."], "values": {"filled_shells": {"La 5d": {"electrons_per_atom": 2.3, "centre_eV": -2.79, "lower_mark_eV": -8.3, "upper_mark_eV": -0.5}, "La 4f": {"electrons_per_atom": 0.2, "centre_eV": -1.94, "lower_mark_eV": -6.3, "upper_mark_eV": -0.2}, "Au 5d": {"electrons_per_atom": 9.6, "centre_eV": -5.66, "lower_mark_eV": -7.1, "upper_mark_eV": -3.6}, "Si 3p": {"electrons_per_atom": 2.9, "centre_eV": -3.85, "lower_mark_eV": -7.8, "upper_mark_eV": -1.1}}, "states_at_the_fermi_level_per_eV_per_atom": 0.31, "mean_states_per_eV_per_atom_in_ranges_from_the_fermi_level": {"−1.5 to 0 eV": 0.36, "−0.3 to 0 eV": 0.31, "0 to 0.3 eV": 0.33, "0 to 1.5 eV": 0.45}, "shares_at_the_fermi_level_percent": {"Si 3p": 35, "La 5d": 32, "La 4f": 10, "Au 5d": 6, "the rest": 17}, "states_at_the_fermi_level_per_eV_per_atom_of_its_element": {"La 5d": 0.39, "La 4f": 0.12, "Au 5d": 0.074, "Si 3p": 0.21}}, "structure": {"cell": {"a": 4.4, "b": 17.185, "c": 4.32}, "sites": [["La", "4c", 0, 0.0998, 0.25], ["Au", "4c", 0, 0.7547, 0.25], ["Si", "4c", 0, 0.3295, 0.25], ["Si", "4c", 0, 0.4667, 0.25]], "relaxed_in": "r²SCAN", "starting_structure": "a guess, made by putting other elements into another crystal's structure, and relaxing or resizing it with learned potentials"}, "ground_state": {"method": "r²SCAN", "program": "our DFT code", "energy_above_hull_meV_per_atom": 45, "magnetic_order": "none"}, "notes_on_the_results": {"notes": ["Within 1.5 eV of the Fermi level the density of states, per eV and atom and averaged over about 0.1 eV, is highest (0.63) at +1.10 eV. Within 1.5 eV of the Fermi level it is lowest (0.26) at −0.50 eV."]}, "run_times": {"this_property": ["Our DFT code, r²SCAN single point with density of states (8 atoms, 8×8×8 k-mesh, 3,840-point k-mesh for the density of states): 25 s on 16 vCPUs (AMD EPYC)."]}}